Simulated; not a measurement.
{"material": "C2/c GdNbO₄(110) on P-3m1 Nd₂O₂Se(01-11)", "family": "junctions of semiconductors and insulators", "design": {"substrate": "Nd2O2Se", "film": "GdNbO4", "fit": 1}, "method": "One abrupt interface between two stoichiometric slabs in vacuum, at 0 K, with the film strained to the substrate. Indices are on the axes of each space group's standard setting. Each crystal was relaxed beforehand in r²SCAN+rVV10 in VASP. The learned potential PET-MAD ranked its faces and endings, and with D3 chose the arrangement, and but for magnetic metals and some other magnets set the film's thinning and inner displacements and each slab's far face, which DFT holds as they are. r²SCAN+rVV10 in our DFT code (PAW, 480 eV, dipole correction) relaxed up to 6 Å on each side of the interface, and the same atoms of each slab alone, for up to three pairs of endings. The values are those of the pair with the highest work of separation less the cost of its two cuts, which is the potential's less what the bare slabs gain in DFT. Band edges are those of the unstrained bulk crystals in HSE06, plus any spin–orbit shift from r²SCAN in VASP, lined up by the atoms' potentials in each slab's middle, and followed to the interface along any field there.", "check_against_measurements": {"summary": "The valence offsets were compared with published measurements on 103 pairs, whatever face was measured, and the conduction offsets on 40, many of them derived from measured gaps. They were 0.91 and 0.93 eV off (root mean square). Half of the valence offsets were within 0.38 eV, but 19 missed by over 1 eV, and the worst by 3.9 eV. Sorted afterwards, those with a face that is said to be made neutral by a partly filled plane, or with a warning of a field, did no better than predicting no change, and those with a gap of over 6 eV were about 1.2 eV off. The work and the dipole are unchecked. About a fifth of the library was added after this comparison: most of its magnets, ordered alloys and semimetals, every crystal of over 24 atoms, and those with Pr, Nd or a noble gas.", "properties": {"valence offset": {"bar": "missed, with a mean error in a change of 0.92 eV, against a bar of 0.35 and 1.76 for predicting no change", "least_change_taken_as_resolved": "0.95 eV"}, "conduction offset": {"bar": "missed, with a mean error in a change of 0.70 eV, against a bar of 0.35 and 1.42 for predicting no change", "least_change_taken_as_resolved": "0.95 eV"}}}, "known_limit": "Where our DFT code holds a lanthanide's 4f shell in the core, it uses pslibrary's PAW files with an added f projector. That projector was set by agreement with VASP, so a repeat in VASP isn't wholly independent.", "warnings": ["The 4f electrons of Nd and Gd are held in the core, as for a trivalent atom, by pslibrary's PAW files with an added f projector that was set by agreement with VASP.", "In real Nd₂O₂Se, 4f levels can lie inside this gap, which may then be narrower, and neither code has them.", "Nothing tests how far the two crystals would react in time, or whether this interface could be grown. Other faces, endings or oxygen contents can give very different values."], "substrate": {"formula": "Nd2O2Se", "space_group": "P-3m1", "lattice_lengths_A": [3.991, 3.991, 7.023], "face": "(01-11)", "cells_in_the_ending": 1, "outer_planes_before_relaxing": "O, Nd₂Se at 0.9 Å, O at 1.8 Å", "on_the_relaxed_bare_face": "each element's outermost atom lies at a depth of 0.0 Å for O, 0.5 Å for Se and 0.6 Å for Nd", "hse06_gap_eV": 2.98, "r2scan_rvv10_gap_without_spin_orbit_coupling_eV": 2.46, "spin_orbit_coupling_included": true, "bare_ionisation_energy_eV": 5.22, "bare_electron_affinity_eV": 2.24}, "film": {"formula": "GdNbO4", "space_group": "C2/c", "lattice_lengths_A": [7.089, 11.015, 5.095], "face": "(110)", "cells_in_the_ending": 1, "outer_planes_before_relaxing": "GdO, O at 0.5 Å, O at 0.8 Å, NbO at 1.4 Å", "on_the_relaxed_bare_face": "each element's outermost atom lies at a depth of 0.0 Å for O, 0.5 Å for Gd and 1.3 Å for Nb", "note": "The lattice lengths are the unstrained crystal's, and the bare levels the strained film's.", "hse06_gap_eV": 5.19, "r2scan_rvv10_gap_without_spin_orbit_coupling_eV": 4.12, "spin_orbit_coupling_included": true, "bare_ionisation_energy_eV": 6.3, "bare_electron_affinity_eV": 1.11}, "fit": "3 cells of GdNbO₄(110) on 3 of Nd₂O₂Se(01-11), with [1-14] along [10-1-1], in 93.7 Å² and 234 atoms; the film is strained by +3.0% and −2.6% in the plane and +0.1% along its normal", "values": {"valence_offset_eV": -2.18, "conduction_offset_eV": 0.02, "work_of_separation_J_per_m2": 0.9, "shortest_distance_across_A": 2.26, "interface_dipole_eV": -1.11, "alignment": "between types I and II, as the two conduction edges are nearly level"}, "standard_errors": {}, "definitions": {"valence_offset_eV": "The film's valence edge less the substrate's.", "conduction_offset_eV": "The film's conduction edge less the substrate's.", "work_of_separation_J_per_m2": "The energy to part the interface into two relaxed slabs, with the film still strained.", "shortest_distance_across_A": "The shortest distance between an atom of the substrate and one of the film.", "interface_dipole_eV": "How far joining raises the film's levels against the substrate's, from where a common vacuum level puts them."}, "search": ["the learned potential PET-MAD, with D3's dispersion, relaxed 32 placings, and has a work of separation of 1.05 J/m² for this one", "Nd₂O₂Se ends, before relaxing and in one cell of its face, in O, Nd₂Se at 0.9 Å, O at 1.8 Å", "GdNbO₄ ends, before relaxing and in one cell of its face, in GdO, O at 0.5 Å, O at 0.8 Å, NbO at 1.4 Å", "the potential has no spin, and was given La in place of Nd and Y in place of Gd"], "other_endings": [], "bonding": "shortest distance across 2.26 Å (Gd–O, the film's atom first); contacts within 1.17 times their covalent radii and 0.7 Å of both atoms' shortest: Gd–O 2.1 per nm² at 2.26–2.29 Å, O–Nd 5.3 per nm² at 2.43–2.80 Å, Gd–Se 1.1 per nm² at 2.89 Å", "structure": {"cell_A": [[5.986, 7.827, 0.0], [-5.986, 7.827, 0.0], [0.0, 0.0, 50.4]], "symbols": "O Nd Se Nd O O Nd Se Nd O O Nd Se Nd O O Nd Se Nd O O Nd Se Nd O O Nd Se Nd O O Nd Se Nd O O Nd Se Nd O O Nd Se Nd O O Nd Se Nd O O Nd Se Nd O O Nd Se Nd O O Nd Se Nd O O Nd Se Nd O O Nd Se Nd O O Nd Se Nd O O Nd Se Nd O O Nd Se Nd O Gd O O O Nb O O Nb O O O Gd Gd O O O Nb O O Nb O O O Gd Gd O O O Nb O O Nb O O O Gd Gd O O O Nb O O Nb O O O Gd Gd O O O Nb O O Nb O O O Gd Gd O O O Nb O O Nb O O O Gd Gd O O O Nb O O Nb O O O Gd Gd O O O Nb O O Nb O O O Gd Gd O O O Nb O O Nb O O O Gd Gd O O O Nb O O Nb O O O Gd Gd O O O Nb O O Nb O O O Gd Gd O O O Nb O O Nb O O O Gd", "substrate_atoms": 90, "positions_from_the_learned_potential_A": [[1.99, 11.1, 6.54], [-0.01, 10.03, 7.11], [-0.0, 15.45, 7.05], [-3.99, 5.34, 7.5], [-0.0, 12.14, 8.3], [-0.0, 9.51, 9.48], [1.99, 8.44, 10.27], [-3.99, 6.13, 10.44], [-0.0, 11.63, 10.62], [2.0, 10.55, 11.41], [2.0, 7.95, 12.69], [-3.99, 6.9, 13.46], [0.0, 12.4, 13.6], [2.0, 10.08, 13.74], [0.0, 9.03, 14.51], [-3.99, 6.43, 15.79], [0.0, 13.2, 16.56], [2.0, 10.88, 16.7], [-0.0, 8.55, 16.84], [0.0, 15.33, 17.61], [0.01, 12.75, 18.94], [2.0, 11.68, 19.72], [-0.05, 9.39, 19.81], [0.01, 14.86, 20.07], [-3.99, 5.93, 20.85], [1.98, 11.12, 22.05], [-0.08, 10.05, 22.68], [-2.05, 7.8, 23.09], [-3.94, 5.31, 23.31], [0.17, 11.84, 24.14], [-2.0, 11.1, 6.54], [-4.0, 10.03, 7.11], [1.99, 7.62, 7.05], [3.99, 5.34, 7.5], [1.99, 4.31, 8.3], [-3.99, 9.51, 9.48], [-2.0, 8.44, 10.27], [3.99, 6.13, 10.44], [1.99, 3.81, 10.62], [-2.0, 10.55, 11.41], [-2.0, 7.95, 12.69], [3.99, 6.9, 13.46], [2.0, 4.58, 13.6], [-2.0, 10.08, 13.74], [-3.99, 9.03, 14.51], [3.99, 6.43, 15.79], [2.0, 5.38, 16.56], [-2.0, 10.88, 16.7], [-3.99, 8.55, 16.84], [2.0, 7.5, 17.61], [1.99, 4.93, 18.93], [-2.03, 11.77, 19.83], [-3.97, 9.37, 19.94], [2.02, 7.08, 20.03], [4.0, 6.08, 20.62], [-2.09, 11.35, 22.38], [-3.95, 10.22, 23.11], [0.0, 15.53, 23.35], [4.03, 5.36, 24.34], [1.72, 4.54, 24.33], [-0.0, 3.27, 6.54], [3.99, 10.03, 7.11], [-2.0, 7.62, 7.05], [-0.0, 5.34, 7.5], [-2.0, 4.31, 8.3], [3.99, 9.51, 9.48], [-0.0, 0.61, 10.27], [-0.0, 6.13, 10.44], [-2.0, 3.81, 10.62], [0.0, 2.73, 11.41], [-0.0, 0.13, 12.69], [0.0, 6.9, 13.46], [-2.0, 4.58, 13.6], [-0.0, 2.25, 13.74], [3.99, 9.03, 14.51], [-0.0, 6.43, 15.79], [-2.0, 5.38, 16.56], [0.0, 3.05, 16.7], [3.99, 8.55, 16.84], [-2.0, 7.5, 17.61], [-2.0, 4.92, 18.92], [0.02, 3.82, 19.69], [4.02, 9.38, 19.89], [-2.05, 7.04, 20.03], [-0.0, 5.99, 20.72], [0.15, 3.34, 22.04], [4.03, 10.12, 22.84], [1.98, 7.89, 23.18], [-0.02, 5.55, 22.98], [-1.89, 4.42, 23.52], [1.3, 1.7, 43.37], [-0.39, 5.47, 43.86], [-2.65, 8.65, 43.27], [-3.19, 5.96, 42.95], [-1.27, 9.73, 42.57], [-0.0, 3.11, 42.27], [-4.77, 8.35, 41.61], [-3.36, 7.08, 41.45], [-1.47, 5.61, 40.99], [-2.1, 8.19, 40.56], [-4.05, 5.88, 40.21], [-0.02, 2.01, 40.14], [-2.49, 9.88, 38.97], [-4.42, 8.6, 38.93], [-0.38, 3.65, 38.52], [-1.0, 6.28, 38.22], [-5.04, 7.37, 37.7], [-3.71, 6.1, 37.46], [-2.51, 8.73, 36.93], [-1.18, 7.45, 36.7], [-5.22, 8.54, 36.18], [0.15, 3.35, 35.89], [-1.82, 6.24, 35.44], [-3.73, 10.15, 35.41], [5.75, 7.62, 34.2], [-2.14, 8.92, 34.17], [-4.11, 6.59, 33.73], [-4.73, 9.22, 33.43], [-2.78, 7.7, 32.91], [-1.45, 6.43, 32.68], [-0.25, 3.84, 32.15], [1.07, 2.56, 31.91], [-2.97, 8.87, 31.39], [-3.58, 6.29, 31.1], [0.44, 1.38, 30.63], [-1.47, 5.27, 30.66], [-3.92, 7.93, 29.47], [0.06, 4.07, 29.42], [-1.78, 6.96, 29.01], [-2.53, 9.53, 28.66], [-0.52, 8.04, 28.11], [0.81, 1.51, 27.94], [-3.87, 6.85, 27.34], [-2.63, 5.44, 27.08], [-0.9, 9.21, 26.66], [-1.17, 6.4, 26.4], [-3.73, 9.57, 25.6], [-5.36, 8.03, 26.15], [1.3, 12.14, 43.37], [5.6, 8.08, 43.86], [3.33, 11.26, 43.27], [2.8, 8.57, 42.95], [-1.27, 4.51, 42.57], [-0.0, 13.54, 42.27], [1.22, 10.96, 41.61], [2.63, 9.69, 41.45], [4.51, 8.22, 40.99], [-2.1, 2.98, 40.56], [1.94, 8.48, 40.21], [-0.02, 12.44, 40.14], [-2.49, 4.66, 38.97], [1.57, 11.21, 38.93], [-0.38, 14.09, 38.52], [4.99, 8.89, 38.22], [0.95, 9.98, 37.7], [2.27, 8.71, 37.46], [-2.51, 3.51, 36.93], [-1.18, 2.23, 36.7], [0.76, 11.15, 36.18], [0.15, 13.79, 35.89], [4.16, 8.85, 35.44], [-3.73, 4.93, 35.41], [-0.23, 10.23, 34.2], [-2.14, 3.7, 34.17], [1.88, 9.2, 33.73], [1.26, 11.83, 33.43], [3.21, 10.31, 32.91], [4.53, 9.04, 32.68], [-0.25, 14.28, 32.15], [1.07, 13.0, 31.91], [3.02, 11.48, 31.39], [2.4, 8.9, 31.1], [0.45, 11.78, 30.67], [4.51, 7.89, 30.67], [2.01, 10.56, 29.46], [0.13, 14.55, 29.4], [4.06, 9.55, 29.01], [-2.54, 4.37, 28.67], [-0.55, 2.78, 28.22], [0.72, 11.96, 28.02], [1.89, 9.44, 27.26], [3.12, 8.01, 27.15], [-0.8, 3.8, 26.69], [4.56, 8.85, 26.38], [2.41, 12.37, 25.77], [0.57, 10.93, 26.13], [1.3, 6.92, 43.37], [-0.39, 10.69, 43.86], [3.33, 6.04, 43.27], [-3.19, 11.18, 42.95], [4.71, 7.12, 42.57], [-0.0, 8.32, 42.27], [1.22, 5.74, 41.61], [2.63, 4.47, 41.45], [-1.47, 10.83, 40.99], [3.89, 5.58, 40.56], [1.94, 3.27, 40.21], [-0.02, 7.22, 40.14], [3.5, 7.27, 38.97], [1.57, 5.99, 38.93], [-0.38, 8.87, 38.52], [-1.0, 11.5, 38.22], [0.95, 4.76, 37.7], [2.27, 3.49, 37.46], [3.48, 6.12, 36.93], [-1.18, 12.67, 36.7], [0.76, 5.94, 36.18], [0.15, 8.57, 35.89], [-1.82, 11.46, 35.44], [2.26, 7.54, 35.41], [-0.23, 5.01, 34.2], [3.84, 6.31, 34.17], [1.88, 3.98, 33.73], [1.26, 6.61, 33.43], [3.21, 5.09, 32.91], [-1.45, 11.65, 32.68], [-0.25, 9.06, 32.15], [1.07, 7.78, 31.91], [3.02, 6.27, 31.39], [2.4, 3.68, 31.1], [0.47, 6.56, 30.66], [-1.48, 10.48, 30.65], [2.05, 5.31, 29.51], [0.08, 9.26, 29.38], [-1.85, 12.19, 29.11], [3.6, 6.91, 28.66], [-0.59, 13.28, 28.26], [0.98, 6.87, 27.95], [1.98, 4.01, 27.51], [-2.84, 10.43, 27.0], [-0.59, 14.01, 26.51], [-1.64, 11.61, 26.16], [2.68, 6.69, 25.92], [0.82, 5.35, 26.24]], "relaxed_positions_A": [[1.99, 11.1, 6.54], [-0.01, 10.03, 7.11], [-0.0, 15.45, 7.05], [-3.99, 5.34, 7.5], [-0.0, 12.14, 8.3], [-0.0, 9.51, 9.48], [1.99, 8.44, 10.27], [-3.99, 6.13, 10.44], [-0.0, 11.63, 10.62], [2.0, 10.55, 11.41], [2.0, 7.95, 12.69], [-3.99, 6.9, 13.46], [0.0, 12.4, 13.6], [2.0, 10.08, 13.74], [0.0, 9.03, 14.51], [-3.99, 6.43, 15.79], [0.0, 13.2, 16.56], [2.0, 10.88, 16.7], [0.0, 8.55, 16.84], [0.0, 15.33, 17.61], [0.0, 12.73, 18.9], [1.99, 11.69, 19.63], [-0.05, 9.38, 19.75], [0.0, 14.83, 19.98], [-4.01, 5.93, 20.76], [1.97, 11.09, 21.91], [-0.07, 10.03, 22.53], [-2.03, 7.79, 23.01], [-3.94, 5.28, 23.11], [0.15, 11.87, 23.95], [-2.0, 11.1, 6.54], [-4.0, 10.03, 7.11], [1.99, 7.62, 7.05], [3.99, 5.34, 7.5], [1.99, 4.31, 8.3], [-3.99, 9.51, 9.48], [-2.0, 8.44, 10.27], [3.99, 6.13, 10.44], [1.99, 3.81, 10.62], [-2.0, 10.55, 11.41], [-2.0, 7.95, 12.69], [3.99, 6.9, 13.46], [2.0, 4.58, 13.6], [-2.0, 10.08, 13.74], [-3.99, 9.03, 14.51], [3.99, 6.43, 15.79], [2.0, 5.38, 16.56], [-2.0, 10.88, 16.7], [-3.99, 8.55, 16.84], [2.0, 7.5, 17.61], [1.99, 4.9, 18.89], [-2.03, 11.77, 19.76], [-3.97, 9.35, 19.89], [2.03, 7.05, 19.95], [3.99, 6.07, 20.56], [-2.09, 11.31, 22.24], [-3.96, 10.2, 22.96], [-0.03, 15.52, 23.2], [4.04, 5.29, 24.12], [1.73, 4.52, 24.12], [-0.0, 3.27, 6.54], [3.99, 10.03, 7.11], [-2.0, 7.62, 7.05], [-0.0, 5.34, 7.5], [-2.0, 4.31, 8.3], [3.99, 9.51, 9.48], [-0.0, 0.61, 10.27], [-0.0, 6.13, 10.44], [-2.0, 3.81, 10.62], [0.0, 2.73, 11.41], [0.0, 0.13, 12.69], [0.0, 6.9, 13.46], [-2.0, 4.58, 13.6], [0.0, 2.25, 13.74], [3.99, 9.03, 14.51], [0.0, 6.43, 15.79], [-2.0, 5.38, 16.56], [0.0, 3.05, 16.7], [3.99, 8.55, 16.84], [-2.0, 7.5, 17.61], [-2.01, 4.9, 18.89], [0.03, 3.82, 19.61], [4.01, 9.37, 19.8], [-2.05, 7.02, 19.96], [0.0, 5.98, 20.61], [0.14, 3.3, 21.92], [4.02, 10.11, 22.62], [1.94, 7.89, 23.07], [-0.04, 5.5, 22.81], [-1.9, 4.38, 23.38], [1.3, 1.7, 43.31], [-0.38, 5.47, 43.81], [-2.65, 8.65, 43.21], [-3.18, 5.96, 42.89], [-1.27, 9.73, 42.52], [0.0, 3.11, 42.22], [-4.76, 8.35, 41.55], [-3.35, 7.08, 41.39], [-1.47, 5.61, 40.93], [-2.09, 8.2, 40.51], [-4.04, 5.88, 40.15], [-0.01, 2.01, 40.08], [-2.48, 9.88, 38.92], [-4.41, 8.6, 38.88], [-0.37, 3.65, 38.46], [-0.99, 6.28, 38.16], [-5.03, 7.38, 37.64], [-3.71, 6.1, 37.41], [-2.5, 8.73, 36.88], [-1.18, 7.45, 36.64], [-5.22, 8.55, 36.12], [0.15, 3.35, 35.83], [-1.81, 6.25, 35.38], [-3.72, 10.15, 35.36], [5.76, 7.62, 34.14], [-2.14, 8.92, 34.11], [-4.1, 6.59, 33.68], [-4.72, 9.22, 33.38], [-2.77, 7.71, 32.85], [-1.45, 6.43, 32.62], [-0.24, 3.84, 32.09], [1.08, 2.56, 31.86], [-2.96, 8.88, 31.34], [-3.58, 6.29, 31.04], [0.46, 1.4, 30.55], [-1.47, 5.27, 30.56], [-3.91, 7.94, 29.37], [0.07, 4.04, 29.32], [-1.75, 6.99, 28.93], [-2.53, 9.57, 28.55], [-0.5, 8.04, 27.99], [0.85, 1.52, 27.81], [-3.86, 6.85, 27.26], [-2.62, 5.45, 26.96], [-0.92, 9.22, 26.57], [-1.15, 6.43, 26.33], [-3.74, 9.61, 25.43], [-5.34, 8.0, 26.0], [1.3, 12.14, 43.31], [5.61, 8.08, 43.81], [3.34, 11.26, 43.21], [2.8, 8.57, 42.89], [-1.27, 4.51, 42.52], [0.0, 13.54, 42.22], [1.22, 10.96, 41.55], [2.63, 9.69, 41.39], [4.52, 8.22, 40.93], [-2.09, 2.98, 40.51], [1.94, 8.49, 40.15], [-0.01, 12.44, 40.08], [-2.48, 4.66, 38.92], [1.57, 11.21, 38.88], [-0.37, 14.09, 38.46], [4.99, 8.89, 38.16], [0.96, 9.98, 37.64], [2.28, 8.71, 37.41], [-2.5, 3.51, 36.88], [-1.18, 2.23, 36.64], [0.77, 11.16, 36.12], [0.15, 13.79, 35.83], [4.17, 8.86, 35.38], [-3.72, 4.93, 35.36], [-0.23, 10.23, 34.14], [-2.14, 3.7, 34.11], [1.88, 9.2, 33.68], [1.26, 11.83, 33.38], [3.21, 10.31, 32.85], [4.54, 9.04, 32.62], [-0.24, 14.28, 32.09], [1.08, 13.0, 31.86], [3.03, 11.49, 31.34], [2.41, 8.9, 31.04], [0.46, 11.82, 30.59], [4.52, 7.9, 30.57], [2.01, 10.56, 29.35], [0.14, 14.53, 29.32], [4.08, 9.57, 28.94], [-2.55, 4.4, 28.57], [-0.54, 2.77, 28.1], [0.72, 11.94, 27.91], [1.9, 9.41, 27.12], [3.12, 7.97, 27.02], [-0.83, 3.81, 26.59], [4.59, 8.86, 26.35], [2.4, 12.44, 25.63], [0.57, 10.95, 25.98], [1.3, 6.92, 43.31], [-0.38, 10.69, 43.81], [3.34, 6.04, 43.21], [-3.18, 11.18, 42.89], [4.72, 7.12, 42.52], [0.0, 8.33, 42.22], [1.22, 5.74, 41.55], [2.63, 4.47, 41.39], [-1.47, 10.83, 40.93], [3.9, 5.59, 40.51], [1.94, 3.27, 40.15], [-0.01, 7.23, 40.08], [3.51, 7.27, 38.92], [1.57, 6.0, 38.88], [-0.37, 8.87, 38.46], [-0.99, 11.5, 38.16], [0.96, 4.77, 37.64], [2.28, 3.49, 37.41], [3.49, 6.12, 36.88], [-1.18, 12.67, 36.64], [0.77, 5.94, 36.12], [0.15, 8.57, 35.83], [-1.81, 11.46, 35.38], [2.26, 7.54, 35.36], [-0.23, 5.01, 34.14], [3.85, 6.31, 34.11], [1.88, 3.98, 33.68], [1.26, 6.62, 33.38], [3.21, 5.1, 32.85], [-1.45, 11.65, 32.62], [-0.24, 9.06, 32.09], [1.08, 7.78, 31.86], [3.03, 6.27, 31.34], [2.41, 3.68, 31.04], [0.48, 6.58, 30.59], [-1.47, 10.47, 30.53], [2.05, 5.3, 29.4], [0.09, 9.24, 29.28], [-1.85, 12.19, 29.0], [3.61, 6.91, 28.56], [-0.58, 13.28, 28.16], [1.03, 6.89, 27.82], [1.97, 4.02, 27.37], [-2.84, 10.42, 26.86], [-0.58, 13.97, 26.41], [-1.67, 11.61, 26.0], [2.75, 6.67, 25.77], [0.85, 5.36, 26.06]], "largest_force_eV_per_A": 0.029}, "run_times": ["structure search with the learned potential PET-MAD and D3 (234 atoms): 602 s on 16 vCPUs (AMD EPYC).", "r²SCAN+rVV10 potentials and edges of a bulk crystal in our DFT code (5 atoms): 5 s on 16 vCPUs (AMD EPYC).", "HSE06 band edges of a bulk crystal in our DFT code, 2 runs (5 to 12 atoms): 28 to 48 s each on 16 vCPUs (AMD EPYC).", "r²SCAN+rVV10 potentials and edges of a bulk crystal in our DFT code (12 atoms): 18 s on 16 vCPUs (AMD EPYC).", "r²SCAN+rVV10 relaxation of a slab in our DFT code, 4 runs (144 to 234 atoms): 753 to 4,522 s each on 16 vCPUs (Intel Xeon).", "r²SCAN+rVV10 single point of a slab in our DFT code, 2 runs (144 to 234 atoms): 129 to 710 s each on 16 vCPUs (AMD EPYC).", "r²SCAN+rVV10 relaxation of a slab in our DFT code (90 atoms): 263 s on 16 vCPUs (Intel Xeon).", "r²SCAN+rVV10 single point of a slab in our DFT code (90 atoms): 33 s on 16 vCPUs (Intel Xeon)."]}